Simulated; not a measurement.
{"formula": "CuGaMo2O8", "space_group": "C2/c", "property": "effective masses", "method": {"name": "r²SCAN without spin–orbit coupling or phonons, as the bare bands' conductivity masses, averaged over each edge's carriers at 300 K", "program": "The DFT code and BoltzTraP2 26.3.1"}, "notes": ["A carrier's mass is the harmonic mean over directions.", "The distance to the next band is the least at one k-point, among the states within 0.1 eV of the edge.", "Coordinates of k are in the reciprocal axes of the conventional cell.", "The remaining notes are on the crystal's structure and ground state.", "r²SCAN puts Cu's and Ag's filled d levels too high, so such a compound's gap is typically 0.8 to 1.5 eV too narrow, and can close."], "caution": "Some of these results are doubtful; see the notes after them.", "values": {"electron_mass_mₑ": 1.6, "electron_masses_by_direction_mₑ": {"along b": 0.91, "at 12° from [10−1]": 1.8, "at 22° from [101]": 4.0}, "electron_density_of_states_mass_mₑ": 2.0, "effective_density_of_conduction_states_at_300_K_per_cm3": 7e+19, "conduction_bottom_at": "zone-boundary point k = (0, 1, 0)", "distance_to_the_next_conduction_band_eV": 0.31, "hole_mass_mₑ": 4.0, "hole_masses_by_direction_mₑ": {"at 5° from a": 2.2, "at 5° from the normal to the ab plane": 5.0, "along b": 11}, "hole_density_of_states_mass_mₑ": 6.4, "effective_density_of_valence_states_at_300_K_per_cm3": 4e+20, "valence_top_at": "near k = (0.67, 0, 0.49)", "distance_to_the_next_valence_band_eV": 0.05}, "structure": {"cell": {"a": 9.187, "b": 11.347, "c": 4.879, "beta": 90.19}, "sites": [["Cu", "4e", 0, 0.1611, 0.25], ["Ga", "4e", 0, 0.6634, 0.25], ["Mo", "8f", 0.2478, 0.0927, 0.7475], ["O", "8f", 0.1186, 0.3164, 0.0832], ["O", "8f", 0.1203, 0.195, 0.6037], ["O", "8f", 0.1355, 0.4406, 0.5754], ["O", "8f", 0.142, 0.0501, 0.0567]], "relaxed_in": "r²SCAN", "starting_structure": "a guess, made by putting other elements into another crystal's structure, and relaxing or resizing it with learned potentials"}, "ground_state": {"method": "r²SCAN", "program": "dft", "energy_above_hull_meV_per_atom": 0, "magnetic_order": "none"}, "notes_on_the_results": {"notes": ["The gap of these bands, 0.54 eV, is well under HSE06's with spin–orbit coupling, 1.21, so their edges may be other states than the real ones, or have other shapes."], "on_the_method": {"known_error": "We have no test on bands as narrow as its holes', whose masses depend strongly on the functional, and whose real carriers often hop as small polarons."}}, "run_times": {"this_property": ["r²SCAN single point with band energies, 7 runs (24 atoms, 120 k-points): from 9 s (bands at 5 k-points) to 40 s (bands at 320 k-points) on 16 vCPUs (AMD EPYC), summing to 2.6 min.", "BoltzTraP2, band interpolation and Boltzmann transport (24 atoms, 6 bands, 593 irreducible k-points): 33 s on 4 vCPUs (AMD EPYC).", "Together these used 44 vCPU-minutes."]}}